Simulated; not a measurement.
{"series": "Wet etching of Si(OH)₃–CH₃ by water", "what_changes": "the number of explicit waters", "about": "These values are gathered from the members' own records, and the series may have further members that aren't given here. A pair of members is compared in the methods that have both. The methods disagree on it if two put it in opposite orders, each by more than any stated margin, and it's otherwise too close to tell if one is within that margin. Signs are counted likewise. A percentage is null where the mean size is within the margin. Agreement between methods doesn't show that they're right.", "quantities": [{"quantity": "the free-energy barrier at 25 °C, in kJ/mol, as the largest rise from the separate reactants, their complex or an intermediate", "methods_and_checks": ["Each cluster is a free molecule, whose name gives the bond that breaks after a dash, or as atoms 1 and 2 of its SMILES, and one step's rate isn't a film's etch rate. The functionals' values are def2-TZVPD single points by PySCF 2.15.1, in SMD water unless another continuum is named, on B3LYP-D4's structures, which a learned potential proposed, and with B3LYP-D4's vibrations. Any CCSD(T) is Psi4 1.11's DLPNO, with MP2's correction to the basis limit and ωB97M-V's solvation. The separate reactants are the cluster alone, and the etchant with its waters, each at 1 mol/L but for water, which is pure. Every method's barrier is along the path whose top is the lowest found by ωB97M-V, though it may start from a minimum beside that path, and every method's highest free energy is on that same path, which needn't be the lowest by the other methods. These calculations missed their check against measurements. ωB97M-V's barriers are 13 kJ/mol (17%) off on average for molecules in water, and order 49 of 53 clearly different pairs rightly, but its differences are about as far off as the measured ones are large. Against films' etch rates it's 27 kJ/mol (30%) off for Si, Ge and their compounds, and 44 (54%) too low for metals' oxides. It orders only 24 of 35 clear pairs of films rightly, and wrongly makes nitride faster than silica in dilute HF, and Ge slower than Si in H₂O₂."], "members": [{"member": "no further water molecules", "note": "Direct.", "ωB97M-V": 210.5, "PBE0-D3(BJ)": 202.5, "r²SCAN-D4": 192.4, "LC-ωPBE-D3(BJ)": 210.3, "CCSD(T)": 219.8, "ωB97M-V in C-PCM": 211.0}, {"member": "1 further water molecule", "note": "Direct.", "ωB97M-V": 206.4, "PBE0-D3(BJ)": 199.2, "r²SCAN-D4": 189.8, "LC-ωPBE-D3(BJ)": 208.1, "CCSD(T)": 215.6, "ωB97M-V in C-PCM": 207.0}, {"member": "2 further water molecules", "note": "Direct.", "ωB97M-V": 216.3, "PBE0-D3(BJ)": 207.1, "r²SCAN-D4": 192.0, "LC-ωPBE-D3(BJ)": 216.2, "CCSD(T)": 229.5, "ωB97M-V in C-PCM": 222.8}, {"member": "3 further water molecules", "note": "Associative.", "ωB97M-V": 207.9, "PBE0-D3(BJ)": 201.1, "r²SCAN-D4": 185.5, "LC-ωPBE-D3(BJ)": 207.9, "CCSD(T)": 220.0, "ωB97M-V in C-PCM": 214.1}, {"member": "4 further water molecules", "note": "Direct.", "ωB97M-V": 207.3, "PBE0-D3(BJ)": 196.3, "r²SCAN-D4": 183.6, "LC-ωPBE-D3(BJ)": 212.0, "CCSD(T)": 219.0, "ωB97M-V in C-PCM": 213.4}, {"member": "6 further water molecules", "note": "Dissociative.", "ωB97M-V": 197.7, "PBE0-D3(BJ)": 181.3, "r²SCAN-D4": 168.3, "LC-ωPBE-D3(BJ)": 195.3, "ωB97M-V in C-PCM": 201.1}], "agreement": {"margin": 4.0, "all methods": {"on_each_member's_sign": {"agree": 6, "disagree": 0}, "on_each_pair's_order": {"agree": 7, "disagree": 3, "too_close_to_tell": 5}}, "PBE0-D3(BJ) against ωB97M-V": {"on_each_member's_sign": {"agree": 6, "disagree": 0}, "on_each_pair's_order": {"agree": 9, "disagree": 0, "too_close_to_tell": 6}, "mean_difference": -9.77, "mean_absolute_difference_as_percent_of_the_mean_size": 4.7, "mean_absolute_difference_in_changes_between_members_as_percent_of_their_mean_size": 57.2}, "r²SCAN-D4 against ωB97M-V": {"on_each_member's_sign": {"agree": 6, "disagree": 0}, "on_each_pair's_order": {"agree": 7, "disagree": 0, "too_close_to_tell": 8}, "mean_difference": -22.4, "mean_absolute_difference_as_percent_of_the_mean_size": 10.8, "mean_absolute_difference_in_changes_between_members_as_percent_of_their_mean_size": 79.2}, "LC-ωPBE-D3(BJ) against ωB97M-V": {"on_each_member's_sign": {"agree": 6, "disagree": 0}, "on_each_pair's_order": {"agree": 9, "disagree": 0, "too_close_to_tell": 6}, "mean_difference": 0.617, "mean_absolute_difference_as_percent_of_the_mean_size": 0.7, "mean_absolute_difference_in_changes_between_members_as_percent_of_their_mean_size": 39.0}, "ωB97M-V in C-PCM against ωB97M-V": {"on_each_member's_sign": {"agree": 6, "disagree": 0}, "on_each_pair's_order": {"agree": 9, "disagree": 0, "too_close_to_tell": 6}, "mean_difference": 3.88, "mean_absolute_difference_as_percent_of_the_mean_size": 1.9, "mean_absolute_difference_in_changes_between_members_as_percent_of_their_mean_size": 46.7}, "CCSD(T) against ωB97M-V": {"on_each_member's_sign": {"agree": 5, "disagree": 0}, "on_each_pair's_order": {"agree": 5, "disagree": 0, "too_close_to_tell": 5}, "mean_difference": 11.1, "mean_absolute_difference_as_percent_of_the_mean_size": 5.3, "mean_absolute_difference_in_changes_between_members_as_percent_of_their_mean_size": 47.0}}}, {"quantity": "the path's highest free energy above the separate reactants at 25 °C, in kJ/mol", "methods_and_checks": ["Each cluster is a free molecule, whose name gives the bond that breaks after a dash, or as atoms 1 and 2 of its SMILES, and one step's rate isn't a film's etch rate. The functionals' values are def2-TZVPD single points by PySCF 2.15.1, in SMD water unless another continuum is named, on B3LYP-D4's structures, which a learned potential proposed, and with B3LYP-D4's vibrations. Any CCSD(T) is Psi4 1.11's DLPNO, with MP2's correction to the basis limit and ωB97M-V's solvation. The separate reactants are the cluster alone, and the etchant with its waters, each at 1 mol/L but for water, which is pure. Every method's barrier is along the path whose top is the lowest found by ωB97M-V, though it may start from a minimum beside that path, and every method's highest free energy is on that same path, which needn't be the lowest by the other methods. These calculations missed their check against measurements. ωB97M-V's barriers are 13 kJ/mol (17%) off on average for molecules in water, and order 49 of 53 clearly different pairs rightly, but its differences are about as far off as the measured ones are large. Against films' etch rates it's 27 kJ/mol (30%) off for Si, Ge and their compounds, and 44 (54%) too low for metals' oxides. It orders only 24 of 35 clear pairs of films rightly, and wrongly makes nitride faster than silica in dilute HF, and Ge slower than Si in H₂O₂."], "members": [{"member": "no further water molecules", "ωB97M-V": 210.5, "PBE0-D3(BJ)": 202.5, "r²SCAN-D4": 192.4, "LC-ωPBE-D3(BJ)": 210.3, "CCSD(T)": 219.8, "ωB97M-V in C-PCM": 211.0}, {"member": "1 further water molecule", "ωB97M-V": 206.4, "PBE0-D3(BJ)": 199.2, "r²SCAN-D4": 189.8, "LC-ωPBE-D3(BJ)": 208.1, "CCSD(T)": 215.6, "ωB97M-V in C-PCM": 207.0}, {"member": "2 further water molecules", "ωB97M-V": 216.3, "PBE0-D3(BJ)": 207.1, "r²SCAN-D4": 192.0, "LC-ωPBE-D3(BJ)": 216.2, "CCSD(T)": 229.5, "ωB97M-V in C-PCM": 222.8}, {"member": "3 further water molecules", "ωB97M-V": 207.9, "PBE0-D3(BJ)": 201.1, "r²SCAN-D4": 185.5, "LC-ωPBE-D3(BJ)": 207.9, "CCSD(T)": 220.0, "ωB97M-V in C-PCM": 214.1}, {"member": "4 further water molecules", "ωB97M-V": 207.3, "PBE0-D3(BJ)": 196.3, "r²SCAN-D4": 183.6, "LC-ωPBE-D3(BJ)": 212.0, "CCSD(T)": 219.0, "ωB97M-V in C-PCM": 213.4}, {"member": "6 further water molecules", "ωB97M-V": 197.7, "PBE0-D3(BJ)": 181.3, "r²SCAN-D4": 168.3, "LC-ωPBE-D3(BJ)": 195.3, "ωB97M-V in C-PCM": 201.1}], "agreement": {"margin": 4.0, "all methods": {"on_each_member's_sign": {"agree": 6, "disagree": 0}, "on_each_pair's_order": {"agree": 7, "disagree": 3, "too_close_to_tell": 5}}, "PBE0-D3(BJ) against ωB97M-V": {"on_each_member's_sign": {"agree": 6, "disagree": 0}, "on_each_pair's_order": {"agree": 9, "disagree": 0, "too_close_to_tell": 6}, "mean_difference": -9.77, "mean_absolute_difference_as_percent_of_the_mean_size": 4.7, "mean_absolute_difference_in_changes_between_members_as_percent_of_their_mean_size": 57.2}, "r²SCAN-D4 against ωB97M-V": {"on_each_member's_sign": {"agree": 6, "disagree": 0}, "on_each_pair's_order": {"agree": 7, "disagree": 0, "too_close_to_tell": 8}, "mean_difference": -22.4, "mean_absolute_difference_as_percent_of_the_mean_size": 10.8, "mean_absolute_difference_in_changes_between_members_as_percent_of_their_mean_size": 79.2}, "LC-ωPBE-D3(BJ) against ωB97M-V": {"on_each_member's_sign": {"agree": 6, "disagree": 0}, "on_each_pair's_order": {"agree": 9, "disagree": 0, "too_close_to_tell": 6}, "mean_difference": 0.617, "mean_absolute_difference_as_percent_of_the_mean_size": 0.7, "mean_absolute_difference_in_changes_between_members_as_percent_of_their_mean_size": 39.0}, "ωB97M-V in C-PCM against ωB97M-V": {"on_each_member's_sign": {"agree": 6, "disagree": 0}, "on_each_pair's_order": {"agree": 9, "disagree": 0, "too_close_to_tell": 6}, "mean_difference": 3.88, "mean_absolute_difference_as_percent_of_the_mean_size": 1.9, "mean_absolute_difference_in_changes_between_members_as_percent_of_their_mean_size": 46.7}, "CCSD(T) against ωB97M-V": {"on_each_member's_sign": {"agree": 5, "disagree": 0}, "on_each_pair's_order": {"agree": 5, "disagree": 0, "too_close_to_tell": 5}, "mean_difference": 11.1, "mean_absolute_difference_as_percent_of_the_mean_size": 5.3, "mean_absolute_difference_in_changes_between_members_as_percent_of_their_mean_size": 47.0}}}]}